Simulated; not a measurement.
{"formula": "LaCdSnH", "space_group": "P4/nmm", "property": "plasma frequency and Fermi velocity", "method": {"name": "r²SCAN", "program": "The DFT code and BoltzTraP2 26.3.1", "known_error": "In our tests on 28 metals, its plasma frequencies missed the measured ones by 13% in the median and were mostly too high, most of all in the magnets Fe and FeSn, at 1.7 and 2.6 times the measured."}, "notes": ["BoltzTraP2 interpolated the bands from 5313 irreducible k-points. The sums over the Fermi surface are at 300 K, without spin–orbit coupling. The plasma frequency is Drude's, unscreened. All electrons are taken to have one mean free path λ, which isn't calculated. Correlations that make electrons heavier are left out."], "caution": "Some of these results are doubtful; see the notes after them.", "structure": {"origin_choice": 2, "cell": {"a": 4.502, "c": 8.364}, "sites": [["La", "2c", 0.25, 0.25, 0.361], ["Cd", "2a", 0.75, 0.25, 0], ["Sn", "2c", 0.25, 0.25, 0.7745], ["H", "2b", 0.75, 0.25, 0.5]], "relaxed_in": "r²SCAN", "starting_structure": "a guess, made by putting other elements into another crystal's structure, and relaxing or resizing it with learned potentials"}, "values": {"plasma_frequency_eV": 1.35, "rms_fermi_velocity_1e5_m_per_s": 4.92, "resistivity_times_mean_free_path_1e-16_ohm_m2": 147, "lowest_plasma_frequency_eV": 1.13, "highest_plasma_frequency_eV": 1.44, "resistivity_times_mean_free_path_along_best_axis_1e-16_ohm_m2": 138, "resistivity_times_mean_free_path_along_worst_axis_1e-16_ohm_m2": 170}, "ground_state": {"method": "r²SCAN", "program": "dft", "energy_above_hull_meV_per_atom": 0, "magnetic_order": "none"}, "notes_on_the_results": {"notes": ["The plasma frequency is 1.44 eV in the ab plane and 1.13 along c, with a root mean square of 1.35. On their own k-mesh, these sums have 0.061 states per eV and atom at the Fermi level.", "The resistivity times λ is 138 × 10⁻¹⁶ Ω m² in the ab plane and 170 along c, with a harmonic mean of 147.", "In this method it has few carriers, whose number rests on a slight overlap of the bands, so these figures are only rough."]}, "run_times": {"this_property": ["r²SCAN single point with band energies, 2 runs (8 atoms, 294 k-points): 14 s (bands at 54 k-points) and 16 s (bands at 126 k-points) on 4 vCPUs (Intel Xeon).", "r²SCAN single point with band energies, 10 runs (8 atoms, 294 k-points): from 10 s (bands at 320 k-points) to 45 s (bands at 1,920 k-points) on 16 vCPUs, summing to 3.2 min.", "BoltzTraP2, band interpolation and Boltzmann transport, 5 runs (8 atoms, 5 bands): from 2 s (54 irreducible k-points) to 24 s (1,920 irreducible k-points) on 4 vCPUs (AMD EPYC), summing to 37 s.", "BoltzTraP2, band interpolation and Boltzmann transport (8 atoms, 5 bands, 5,313 irreducible k-points): 4.0 min on 32 vCPUs (Intel Xeon).", "Together these used 3.0 vCPU-hours."]}}